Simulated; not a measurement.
{"formula": "FrAuGa", "space_group": "Cmce", "property": "relaxed structure and formation energy", "method": {"name": "r²SCAN", "program": "dft", "known_error": "On alloys and other crystals with few anions or none in our tests, it missed measured formation enthalpies by 0.05 eV per atom and volumes by 1.5% on average."}, "notes": ["A learned potential took the relaxation's first steps, and DFT finished it. No distortion of lower symmetry was looked for, except any that an order of spins or orbitals brings, so the crystal may be unstable against one.", "The values with spin–orbit coupling rest on a further run, with no atom moved. All the others leave it out.", "The hull is built from a list of measured and predicted phases of these elements, in the same method. Most of those were relaxed by a learned potential and then loosely by DFT, which in a few left the potential's cell as it was.", "Our list of phases has no other structure of this formula, so none was compared.", "Nearly all the compounds of Fr from which the hull is built are copies of like elements' compounds, so a missing competing phase is likelier than usual.", "Francium has no stable isotope, so this crystal is radioactive."], "caution": "Some of these results are doubtful; see the notes after them.", "values": {"formation_energy_eV_per_atom": -0.318, "energy_above_hull_meV_per_atom": 0, "band_gap_eV": 0.0, "states_at_fermi_level_per_eV_per_atom": 0.03, "unenhanced_sommerfeld_coefficient_mJ_per_K2_per_mol_of_atoms": 0.08, "density_g_per_cm3": 7.42, "volume_Å3_per_atom": 36.52, "magnetic_order": "none", "formation_energy_with_spin_orbit_eV_per_atom": -0.325, "band_gap_with_spin_orbit_eV": 0.0, "states_at_fermi_level_with_spin_orbit_per_eV_per_atom": 0.02, "dimensions_of_bonding": 3, "is_polar": false, "nearest_neighbours_Å": {"Au–Ga": 2.48, "Fr–Au": 3.79}, "neighbours": {"Fr": "6 Au (4 at 3.79 and 2 at 4.52 Å), 6 Ga (2 at 4.10 and 4 at 4.11 Å) and 5 Fr (1 at 4.43, 2 at 4.55 and 2 at 4.56 Å)", "Au": "3 Ga (1 at 2.48 and 2 at 2.57 Å), 6 Fr (4 at 3.79 and 2 at 4.52 Å) and 5 Au (2 at 4.35, 2 at 4.36 and 1 at 4.50 Å)", "Ga": "3 Au (1 at 2.48 and 2 at 2.57 Å), 1 Ga at 2.49 Å and 6 Fr (2 at 4.10 and 4 at 4.11 Å)"}, "lowest_mixture_of_other_formulas": [{"formula": "FrAu3Ga2", "space_group": "Pnma", "share_of_atoms": 0.421, "formation_energy_eV_per_atom": -0.312, "structure_is_by_analogy": true}, {"formula": "Fr8Ga11", "space_group": "R-3c", "share_of_atoms": 0.333, "formation_energy_eV_per_atom": -0.167, "structure_is_by_analogy": true}, {"formula": "FrAu", "space_group": "Cmcm", "share_of_atoms": 0.246, "formation_energy_eV_per_atom": -0.313, "structure_is_by_analogy": true}], "energy_above_that_mixture_meV_per_atom": -55}, "structure": {"cell": {"a": 12.272, "b": 8.457, "c": 8.446}, "sites": [["Fr", "8d", 0.1806, 0, 0], ["Au", "8f", 0, 0.1887, 0.3118], ["Ga", "8f", 0, 0.1038, 0.6043]], "relaxed_in": "r²SCAN", "before_relaxation": {"source": "a guess, made by putting other elements into another crystal's structure, with its cell estimated from like compounds, by learned potentials and a fit to DFT's volumes", "space_group": "Cmce", "cell": {"a": 12.111, "b": 8.515, "c": 8.508}, "sites": [["Fr", "8d", 0.1823, 0, 0], ["Au", "8f", 0, 0.1866, 0.3128], ["Ga", "8f", 0, 0.1058, 0.6058]]}}, "notes_on_the_results": {"notes": ["The states at the Fermi level are averaged over about 0.1 eV. Its bands overlap so little that this average may be what gives it most of them, so they and the Sommerfeld coefficient are only rough.", "The formation energy is relative to bcc Fr (a calculated form, as the solid has never been made), fcc Au and α-Ga.", "The relaxed crystal is itself among the listed phases, one built by analogy with a form of CsAuGa.", "No lower state came from starting with parallel spins.", "It has no gap, as the valence and conduction bands overlap, by at least 0.13 eV.", "With spin–orbit coupling it has no gap, as the valence and conduction bands overlap by at least 0.02 eV. Without it there is none, as they overlap by at least 0.13 eV. The two overlaps come from different k-points, so a change in them needn't all be the coupling's.", "Its bands, in r²SCAN, touch or overlap only slightly, and that functional can close a real gap."]}, "run_times": {"relaxation_and_ground_state": ["The learned potential PET-MAD, first guess at the structure, which DFT may not use (12 atoms): 9 s on 4 vCPUs (AMD EPYC).", "r²SCAN single point, 5 runs (12 atoms): from 26 s (72 k-points, light settings) to 89 s (72 k-points, spin-polarised, light settings) on 4 vCPUs (Intel Xeon), summing to 5.8 min.", "r²SCAN relaxation, 3 runs (12 atoms): from 37 s (48 k-points, 4 steps) to 93 s (192 k-points, 4 steps) on 16 vCPUs (Intel Xeon), summing to 3.0 min.", "r²SCAN single point with band energies, 3 runs (12 atoms, 128 k-points): from 12 s (bands at 53 k-points) to 32 s (bands at 46 k-points) on 16 vCPUs, summing to 61 s.", "r²SCAN single point with density of states (12 atoms, 48 k-points, 384-point k-mesh for the density of states): 10 s on 16 vCPUs (AMD EPYC).", "r²SCAN+SOC single point with density of states (12 atoms, 48 k-points, 384-point k-mesh for the density of states): 6.5 min on 16 vCPUs (Intel Xeon).", "r²SCAN+SOC single point with band energies (12 atoms, 48 k-points, bands at 12 k-points): 2.9 min on 16 vCPUs (Intel Xeon).", "Together these used 4.0 vCPU-hours."]}}